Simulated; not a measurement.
{"series": "Selective deposition: Ru(EtCp)(NC₄H₄) [(ethylcyclopentadienyl)(pyrrolyl)ruthenium] on a layer of AcOH [acetic acid] on each surface", "what_changes": "the surface", "about": "These values are gathered from the members' own records, and the series may have further members that aren't given here. A pair of members is compared in the methods that have both. The methods disagree on it if two put it in opposite orders, each by more than any stated margin, and it's otherwise too close to tell if one is within that margin. Signs are counted likewise. A percentage is null where the mean size is within the margin. Agreement between methods doesn't show that they're right.", "quantities": [{"quantity": "the whole precursor's adsorption energy on the full layer, in eV", "methods_and_checks": ["Plane-wave PAW DFT on slabs in the DFT code. Learned potentials proposed the structures, r²SCAN+rVV10 converged them, and any other method is a single point on those. Energies have no zero-point terms. Each member has the fastest of its searched reactions, by transition-state theory at 250 °C and 10 Pa, so the sort can change along the series. A product can fall back until its by-product leaves, or until a further step uses it up, which is assumed to take a second. An H atom that splits off an arriving molecule on a metal is assumed not to return. The layer is one packing in a small periodic cell, on an ideal slab, and a missing molecule repeats in every cell. A real layer has a range of gaps, and boundaries and dirt, and can spread aside to make room. A co-reactant can also change it, as by hydrolysing a silane's remaining ligands. So these numbers don't say whether a real film grows. No barrier in a layer has been checked against a measurement. Forty cases on layers were searched again, from another seed and with twice the effort. In r²SCAN+rVV10, 76 bound states moved by 0.06 eV on average (5% of the binding), and three were lower by 0.2 to 0.9 eV. 126 reactions' tops moved by 0.15 eV (13% of their mean distance from the gas's level): 12 were lower by 0.2 to 1.3 eV, and 14 higher by 0.2 to 1.0. So the fastest rate at 250 °C moved over a hundredfold on 17 of 75 faces. Both searches share their potentials and their rules for sites, and can miss the same path. These are calculated steps on ideal slabs, and no forecast of whether or where a film grows, even where the methods agree. A rule that we built on such steps called 22 of 50 published cases of selective deposition rightly (44%), where always saying “no selectivity” gets 25."], "members": [{"member": "amorphous SiO₂ with 4.1 OH per nm²", "r²SCAN+rVV10": -0.75, "rev-vdW-DF2": -0.63, "optB88-vdW": -0.97, "HSE06-D3(BJ)": -0.76, "ωB97M-V": -0.86}, {"member": "bare TiN(100)", "r²SCAN+rVV10": -0.6, "rev-vdW-DF2": -0.46, "optB88-vdW": -0.73}, {"member": "methylated amorphous SiO₂ (a model of SiOCH), with 2.8 Si–CH₃ and 1.4 OH per nm²", "r²SCAN+rVV10": -0.65, "rev-vdW-DF2": -0.59, "optB88-vdW": -0.86, "HSE06-D3(BJ)": -0.76, "ωB97M-V": -0.74}]}, {"quantity": "the energy of the fastest reaction's top on the full layer, from the reactants, in eV", "methods_and_checks": ["Plane-wave PAW DFT on slabs in the DFT code. Learned potentials proposed the structures, r²SCAN+rVV10 converged them, and any other method is a single point on those. Energies have no zero-point terms. Each member has the fastest of its searched reactions, by transition-state theory at 250 °C and 10 Pa, so the sort can change along the series. A product can fall back until its by-product leaves, or until a further step uses it up, which is assumed to take a second. An H atom that splits off an arriving molecule on a metal is assumed not to return. The layer is one packing in a small periodic cell, on an ideal slab, and a missing molecule repeats in every cell. A real layer has a range of gaps, and boundaries and dirt, and can spread aside to make room. A co-reactant can also change it, as by hydrolysing a silane's remaining ligands. So these numbers don't say whether a real film grows. No barrier in a layer has been checked against a measurement. Forty cases on layers were searched again, from another seed and with twice the effort. In r²SCAN+rVV10, 76 bound states moved by 0.06 eV on average (5% of the binding), and three were lower by 0.2 to 0.9 eV. 126 reactions' tops moved by 0.15 eV (13% of their mean distance from the gas's level): 12 were lower by 0.2 to 1.3 eV, and 14 higher by 0.2 to 1.0. So the fastest rate at 250 °C moved over a hundredfold on 17 of 75 faces. Both searches share their potentials and their rules for sites, and can miss the same path. These are calculated steps on ideal slabs, and no forecast of whether or where a film grows, even where the methods agree. A rule that we built on such steps called 22 of 50 published cases of selective deposition rightly (44%), where always saying “no selectivity” gets 25."], "members": [{"member": "amorphous SiO₂ with 4.1 OH per nm²", "note": "O–H* + Ru(EtCp)(NC₄H₄) → O–Ru(EtCp)* + pyrrole. Its top is a constrained structure, and no saddle.", "r²SCAN+rVV10": 1.63, "rev-vdW-DF2": 1.73, "optB88-vdW": 1.31, "HSE06-D3(BJ)": 1.87, "ωB97M-V": 1.75}, {"member": "bare TiN(100)", "note": "Ru(EtCp)(NC₄H₄) → C₁₁H₁₂NRu* + H*, by C–H scission, on the face's metal atoms. Its top is a constrained structure, and no saddle.", "r²SCAN+rVV10": 3.8, "rev-vdW-DF2": 4.13, "optB88-vdW": 3.71}, {"member": "methylated amorphous SiO₂ (a model of SiOCH), with 2.8 Si–CH₃ and 1.4 OH per nm²", "note": "O–H* + Ru(EtCp)(NC₄H₄) → O–Ru(EtCp)* + pyrrole. It rises to its products."}]}, {"quantity": "the whole precursor's adsorption energy on the layer with one molecule missing, in eV", "methods_and_checks": ["Plane-wave PAW DFT on slabs in the DFT code. Learned potentials proposed the structures, r²SCAN+rVV10 converged them, and any other method is a single point on those. Energies have no zero-point terms. Each member has the fastest of its searched reactions, by transition-state theory at 250 °C and 10 Pa, so the sort can change along the series. A product can fall back until its by-product leaves, or until a further step uses it up, which is assumed to take a second. An H atom that splits off an arriving molecule on a metal is assumed not to return. The layer is one packing in a small periodic cell, on an ideal slab, and a missing molecule repeats in every cell. A real layer has a range of gaps, and boundaries and dirt, and can spread aside to make room. A co-reactant can also change it, as by hydrolysing a silane's remaining ligands. So these numbers don't say whether a real film grows. No barrier in a layer has been checked against a measurement. Forty cases on layers were searched again, from another seed and with twice the effort. In r²SCAN+rVV10, 76 bound states moved by 0.06 eV on average (5% of the binding), and three were lower by 0.2 to 0.9 eV. 126 reactions' tops moved by 0.15 eV (13% of their mean distance from the gas's level): 12 were lower by 0.2 to 1.3 eV, and 14 higher by 0.2 to 1.0. So the fastest rate at 250 °C moved over a hundredfold on 17 of 75 faces. Both searches share their potentials and their rules for sites, and can miss the same path. These are calculated steps on ideal slabs, and no forecast of whether or where a film grows, even where the methods agree. A rule that we built on such steps called 22 of 50 published cases of selective deposition rightly (44%), where always saying “no selectivity” gets 25."], "members": [{"member": "amorphous SiO₂ with 4.1 OH per nm²", "r²SCAN+rVV10": -1.02, "optB88-vdW": -1.31, "HSE06-D3(BJ)": -1.14, "ωB97M-V": -1.05}, {"member": "bare TiN(100)", "r²SCAN+rVV10": -1.34, "rev-vdW-DF2": -1.09, "optB88-vdW": -1.47}]}, {"quantity": "the energy of the fastest reaction's top on the layer with one molecule missing, from the reactants, in eV", "methods_and_checks": ["Plane-wave PAW DFT on slabs in the DFT code. Learned potentials proposed the structures, r²SCAN+rVV10 converged them, and any other method is a single point on those. Energies have no zero-point terms. Each member has the fastest of its searched reactions, by transition-state theory at 250 °C and 10 Pa, so the sort can change along the series. A product can fall back until its by-product leaves, or until a further step uses it up, which is assumed to take a second. An H atom that splits off an arriving molecule on a metal is assumed not to return. The layer is one packing in a small periodic cell, on an ideal slab, and a missing molecule repeats in every cell. A real layer has a range of gaps, and boundaries and dirt, and can spread aside to make room. A co-reactant can also change it, as by hydrolysing a silane's remaining ligands. So these numbers don't say whether a real film grows. No barrier in a layer has been checked against a measurement. Forty cases on layers were searched again, from another seed and with twice the effort. In r²SCAN+rVV10, 76 bound states moved by 0.06 eV on average (5% of the binding), and three were lower by 0.2 to 0.9 eV. 126 reactions' tops moved by 0.15 eV (13% of their mean distance from the gas's level): 12 were lower by 0.2 to 1.3 eV, and 14 higher by 0.2 to 1.0. So the fastest rate at 250 °C moved over a hundredfold on 17 of 75 faces. Both searches share their potentials and their rules for sites, and can miss the same path. These are calculated steps on ideal slabs, and no forecast of whether or where a film grows, even where the methods agree. A rule that we built on such steps called 22 of 50 published cases of selective deposition rightly (44%), where always saying “no selectivity” gets 25."], "members": [{"member": "amorphous SiO₂ with 4.1 OH per nm²", "note": "O–H* + Ru(EtCp)(NC₄H₄) → O–Ru(EtCp)* + pyrrole.", "r²SCAN+rVV10": 0.33, "rev-vdW-DF2": 0.32, "optB88-vdW": -0.08, "HSE06-D3(BJ)": 0.43, "ωB97M-V": 0.45}, {"member": "bare TiN(100)", "note": "Ru(EtCp)(NC₄H₄) → C₁₁H₁₂NRu* + H*, by C–H scission, with the H going to the face's N. Its top is a constrained structure, and no saddle. ", "r²SCAN+rVV10": 0.35, "rev-vdW-DF2": 0.56, "optB88-vdW": 0.21}]}]}